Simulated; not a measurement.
{"series": "Wet etching by OH⁻, with 4 further water molecules: M(OH)₂(H₂O)–AsH₂", "what_changes": "the element M", "about": "These values are gathered from the members' own records, and the series may have further members that aren't given here. A pair of members is compared in the methods that have both. The methods disagree on it if two put it in opposite orders, each by more than any stated margin, and it's otherwise too close to tell if one is within that margin. Signs are counted likewise. A percentage is null where the mean size is within the margin. Agreement between methods doesn't show that they're right.", "quantities": [{"quantity": "the free-energy barrier at 25 °C, in kJ/mol, as the largest rise from the separate reactants, their complex or an intermediate", "methods_and_checks": ["Each cluster is a free molecule, whose name gives the bond that breaks after a dash, or as atoms 1 and 2 of its SMILES, and one step's rate isn't a film's etch rate. The functionals' values are def2-TZVPD single points by PySCF 2.15.1, in SMD water unless another continuum is named, on B3LYP-D4's structures, which a learned potential proposed, and with B3LYP-D4's vibrations. Any CCSD(T) is Psi4 1.11's DLPNO, with MP2's correction to the basis limit and ωB97M-V's solvation. The separate reactants are the cluster alone, and the etchant with its waters, each at 1 mol/L but for water, which is pure. Every method's barrier is along the path whose top is the lowest found by ωB97M-V, though it may start from a minimum beside that path, and every method's highest free energy is on that same path, which needn't be the lowest by the other methods. These calculations missed their check against measurements. ωB97M-V's barriers are 13 kJ/mol (17%) off on average for molecules in water, and order 49 of 53 clearly different pairs rightly, but its differences are about as far off as the measured ones are large. Against films' etch rates it's 27 kJ/mol (30%) off for Si, Ge and their compounds, and 44 (54%) too low for metals' oxides. It orders only 24 of 35 clear pairs of films rightly, and wrongly makes nitride faster than silica in dilute HF, and Ge slower than Si in H₂O₂.", "A metal starts with at most four neighbours here, fewer than it has in many solids, and so may react far more easily than its film. Its levels include its uptake of water, which is taken to be fast, so they aren't like for like with a nonmetal's. It can take up only the case's own few waters, which it shares with any second metal, so it may still have too few.", "Water's own path also runs in such a bath, so a barrier above water's doesn't mean that this etchant slows the step."], "members": [{"member": "Ga(OH)₂(H₂O)–AsH₂", "note": "Hydrolysis. Its record lists a doubt.", "ωB97M-V": 82.5, "PBE0-D3(BJ)": 83.1, "r²SCAN-D4": 81.5, "LC-ωPBE-D3(BJ)": 80.8, "ωB97M-V in C-PCM": 82.2}, {"member": "In(OH)₂(H₂O)–AsH₂", "note": "Hydrolysis.", "ωB97M-V": 109.1, "PBE0-D3(BJ)": 114.2, "r²SCAN-D4": 102.2, "LC-ωPBE-D3(BJ)": 105.1, "ωB97M-V in C-PCM": 108.6}], "agreement": {"margin": 4.0, "all methods": {"on_each_member's_sign": {"agree": 2, "disagree": 0}, "on_each_pair's_order": {"agree": 1, "disagree": 0}}, "PBE0-D3(BJ) against ωB97M-V": {"on_each_member's_sign": {"agree": 2, "disagree": 0}, "on_each_pair's_order": {"agree": 1, "disagree": 0}, "mean_difference": 2.85, "mean_absolute_difference_as_percent_of_the_mean_size": 3.0, "mean_absolute_difference_in_changes_between_members_as_percent_of_their_mean_size": 16.9}, "r²SCAN-D4 against ωB97M-V": {"on_each_member's_sign": {"agree": 2, "disagree": 0}, "on_each_pair's_order": {"agree": 1, "disagree": 0}, "mean_difference": -3.95, "mean_absolute_difference_as_percent_of_the_mean_size": 4.1, "mean_absolute_difference_in_changes_between_members_as_percent_of_their_mean_size": 22.2}, "LC-ωPBE-D3(BJ) against ωB97M-V": {"on_each_member's_sign": {"agree": 2, "disagree": 0}, "on_each_pair's_order": {"agree": 1, "disagree": 0}, "mean_difference": -2.85, "mean_absolute_difference_as_percent_of_the_mean_size": 3.0, "mean_absolute_difference_in_changes_between_members_as_percent_of_their_mean_size": 8.6}, "ωB97M-V in C-PCM against ωB97M-V": {"on_each_member's_sign": {"agree": 2, "disagree": 0}, "on_each_pair's_order": {"agree": 1, "disagree": 0}, "mean_difference": -0.4, "mean_absolute_difference_as_percent_of_the_mean_size": 0.4, "mean_absolute_difference_in_changes_between_members_as_percent_of_their_mean_size": 0.8}}}, {"quantity": "the path's highest free energy above the separate reactants at 25 °C, in kJ/mol", "methods_and_checks": ["Each cluster is a free molecule, whose name gives the bond that breaks after a dash, or as atoms 1 and 2 of its SMILES, and one step's rate isn't a film's etch rate. The functionals' values are def2-TZVPD single points by PySCF 2.15.1, in SMD water unless another continuum is named, on B3LYP-D4's structures, which a learned potential proposed, and with B3LYP-D4's vibrations. Any CCSD(T) is Psi4 1.11's DLPNO, with MP2's correction to the basis limit and ωB97M-V's solvation. The separate reactants are the cluster alone, and the etchant with its waters, each at 1 mol/L but for water, which is pure. Every method's barrier is along the path whose top is the lowest found by ωB97M-V, though it may start from a minimum beside that path, and every method's highest free energy is on that same path, which needn't be the lowest by the other methods. These calculations missed their check against measurements. ωB97M-V's barriers are 13 kJ/mol (17%) off on average for molecules in water, and order 49 of 53 clearly different pairs rightly, but its differences are about as far off as the measured ones are large. Against films' etch rates it's 27 kJ/mol (30%) off for Si, Ge and their compounds, and 44 (54%) too low for metals' oxides. It orders only 24 of 35 clear pairs of films rightly, and wrongly makes nitride faster than silica in dilute HF, and Ge slower than Si in H₂O₂.", "A metal starts with at most four neighbours here, fewer than it has in many solids, and so may react far more easily than its film. Its levels include its uptake of water, which is taken to be fast, so they aren't like for like with a nonmetal's. It can take up only the case's own few waters, which it shares with any second metal, so it may still have too few.", "Water's own path also runs in such a bath, so a barrier above water's doesn't mean that this etchant slows the step."], "members": [{"member": "Ga(OH)₂(H₂O)–AsH₂", "ωB97M-V": 38.4, "PBE0-D3(BJ)": 33.4, "r²SCAN-D4": 29.6, "LC-ωPBE-D3(BJ)": 40.4, "ωB97M-V in C-PCM": 13.2}, {"member": "In(OH)₂(H₂O)–AsH₂", "ωB97M-V": 74.4, "PBE0-D3(BJ)": 74.0, "r²SCAN-D4": 60.8, "LC-ωPBE-D3(BJ)": 73.6, "ωB97M-V in C-PCM": 44.9}], "agreement": {"margin": 4.0, "all methods": {"on_each_member's_sign": {"agree": 2, "disagree": 0}, "on_each_pair's_order": {"agree": 1, "disagree": 0}}, "PBE0-D3(BJ) against ωB97M-V": {"on_each_member's_sign": {"agree": 2, "disagree": 0}, "on_each_pair's_order": {"agree": 1, "disagree": 0}, "mean_difference": -2.7, "mean_absolute_difference_as_percent_of_the_mean_size": 4.8, "mean_absolute_difference_in_changes_between_members_as_percent_of_their_mean_size": 12.8}, "r²SCAN-D4 against ωB97M-V": {"on_each_member's_sign": {"agree": 2, "disagree": 0}, "on_each_pair's_order": {"agree": 1, "disagree": 0}, "mean_difference": -11.2, "mean_absolute_difference_as_percent_of_the_mean_size": 19.9, "mean_absolute_difference_in_changes_between_members_as_percent_of_their_mean_size": 13.3}, "LC-ωPBE-D3(BJ) against ωB97M-V": {"on_each_member's_sign": {"agree": 2, "disagree": 0}, "on_each_pair's_order": {"agree": 1, "disagree": 0}, "mean_difference": 0.6, "mean_absolute_difference_as_percent_of_the_mean_size": 2.5, "mean_absolute_difference_in_changes_between_members_as_percent_of_their_mean_size": 7.8}, "ωB97M-V in C-PCM against ωB97M-V": {"on_each_member's_sign": {"agree": 2, "disagree": 0}, "on_each_pair's_order": {"agree": 1, "disagree": 0}, "mean_difference": -27.4, "mean_absolute_difference_as_percent_of_the_mean_size": 48.5, "mean_absolute_difference_in_changes_between_members_as_percent_of_their_mean_size": 11.9}}}]}